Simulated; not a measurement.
{"film": "amorphous In–Ga oxide (In:Ga = 3:1)", "defect": "an oxygen vacancy", "series": "Oxygen vacancies in amorphous In–Ga oxide (In:Ga = 3:1), from site to site", "method": "Plane-wave PAW DFT in our DFT code, at the one k-point (¼, ¼, ¼) and at the film's own fixed lattice. r²SCAN found the structures, with the middle of a smooth cutoff at 330 eV in the searches and then at 540 eV. HSE06, DD-PBE0 and HISS are single points at those structures, at 510 eV. DD-PBE0 has 1/ε∞ = 0.255 of exact exchange, by the film's calculated ε∞, and HISS is a double range-separated hybrid. An even number of electrons was relaxed without spin, and then tested for a lower magnetic state in r²SCAN, but in the hybrids only at saddles with a narrow gap. \"HSE06, relaxed\" is no single point, but has each structure converged again in HSE06. At each charge DFT relaxed starting structures about the site, and for a full shell that stayed there a learned potential proposed more. The lowest form at the site was taken, which needn't be the lowest in the cell. Where hops were searched, it then settled, step by step, into any lower minimum that it reaches with its electrons kept, either over less than 0.2 eV or, if that minimum is no hop away, by a way no higher than its lowest hop. Values are for the settled form unless they say otherwise. A vacancy lies at that O site of the perfect film which is left over when all O are matched to those by the least movement, so it can move while trapped electrons stay on some of the same metals. An ionised one often settles at another site, and its main level then includes that move. Annealing, which wasn't done, would let an ionised one find lower sites and the glass close up further about it, and so raise its levels. A hop moves an O or H by over 1.5 Å to another site, or changes what an H is bonded to. It keeps any trapped electrons at every minimum and saddle on its way, and in r²SCAN has a barrier back of at least 0.15 eV. Its barrier is r²SCAN's highest saddle over the start, with no zero-point energy or correction for images. Where it has several, those within 0.1 eV of that one were tested too, and some lower ones, as where its prefactor is large. Its rate adds the waiting time over any of them that lengthens the wait by a quarter or more in some method. An untested one may still be the slowest. A rate is along that one way, and counts no time in any minimum but the start. A hop's end may fall further. A single hop may be undone, so these aren't the activation energies of diffusion. Climbing-image nudged elastic bands (NEBs) ran towards the likeliest neighbouring minima. A saddle was sought at each hump, and any that converged was relaxed down both sides, until saddles, or NEBs with no hump, joined the two ends, or a few rounds had run. The lowest hops found are given, with each sort of end in turn. Rates are from harmonic transition-state theory with quantum modes and no thermal expansion, times Skodje and Truhlar's tunnelling factor for a parabolic barrier. A prefactor is one saddle's rate divided by exp(−barrier/kT), so it includes the zero-point energy, which the barrier leaves out. Every method's rate has r²SCAN's prefactor, in which any other mode within 15 cm⁻¹ of zero counts as 15. The modes are the whole cell's, at the lower cutoff. Structures and charges are r²SCAN's. In, Ga and Zn count as bonded to O within 2.65, 2.35 and 2.5 Å, and to H within 2.45, 2.2 and 2.25. A bond to O is broken or made if it passes that by 0.15 Å on both sides. Coordinates are in Å from the O, the vacant site, the H or the middle of two H.", "film's_making": "The film is modelled by 8 cubic, periodic and stoichiometric cells of 180 atoms, with no surface and no hydrogen of their own. A learned potential cooled each from a melt, at 10 K/ps from 1,900 to 700 K, at no pressure. r²SCAN relaxed the cells to zero pressure, though a cube keeps a shear stress of about 1 GPa, and aged them: it put a vacancy (neutral, and +2) or a proton at each O, or a hydride beside each metal atom, relaxed, undid that and relaxed again, and kept any form that was over 0.04 eV lower with no O–O or metal–metal bond. A wider search can still find lower ones. A sputtered or ALD film isn't made so, and its structure may differ.", "known_errors": "At 34 sites r²SCAN's search was repeated with twice the effort and another seed. Of their 50 lowest barriers, 37 stayed within 0.05 eV. The rest moved by a median of 24%, and three several-fold, mostly as the defect began in another form. At the full cutoff and with opposite finite differences, 12 hops' r²SCAN prefactors moved by 0.08 of a decade (root mean square; 20%), but the harmonic approximation itself wasn't tested. Converged again in cells eight times as large, in r²SCAN at the lower cutoff, 61 barriers moved by 0.10 eV (root mean square; 12% of their mean), and most where the defect rearranges the film widely. Nine more had saddles whose filled level lay over r²SCAN's conduction edge or within 0.3 eV of it, and at least four of those ionised. Even with their electrons kept at the defect, the nine fell by 25% on average (17% in HSE06 at those structures), and two by over 75%. At the same structures, 31 r²SCAN barriers differed in VASP by 0.05 eV (root mean square; 6%). Against the RPA at the same structures, 36 barriers of defects with H were on average 12% lower in r²SCAN, and 7 to 8% in HSE06 and DD-PBE0, while HISS's scattered by 12%. For 24 of bare vacancies, the root mean square difference was 5% in HSE06 and DD-PBE0, 10% in r²SCAN and 14% in HISS. ", "lab_check": "We found no measured barrier or rate that is known to be this defect's, so these values are unchecked. Models of films' anneals and transistors' drift that were built on like calculations have missed their tests against measurements.", "cell": {"atoms": "In54 Ga18 O108", "side_Å": 13.27, "film's_density_g/cm³": 6.51}, "site": "cell 1, site 98 (In2Ga), an O that was chosen at random, apart from its cell's others", "charges": [{"charge": "+2", "start": {"vacant_O_site_in_the_perfect_film,_which_isn't_the_chosen_one": {"its_metals_(and_how_many_O_each_has)": "Ga at 1.98 Å (5 O), In at 2.11 Å (6 O), In at 2.11 Å (5 O), In at 2.54 Å (6 O)", "Bader_charge_e": -1.29, "electron's_potential_energy_over_the_mean_at_O_eV": -0.06}}, "search": "19 relaxations at neighbouring places, 37 NEBs and 45 saddles, after pooling with another search in this cell", "hops": [{"hop": "the vacancy moves", "saddles_on_the_way": 4, "at_the_highest": "a rearrangement on the way", "film's_change": {"furthest_move": "O by 1.77 Å", "move_over_0.5_Å": "8 O and 1 In", "bonds_broken": "5 In–O and 2 Ga–O", "bonds_made": "6 In–O"}, "saddle": {"its_unstable_mode_moves_most": "O", "moving_O's_metals": "Ga at 1.86 Å (4 O), In at 2.06 Å (5 O)", "atoms_within_3.5_Å_of_the_moving_O_xyz": "O 0.00 0.00 0.00; Ga -1.06 0.20 1.51; In 1.83 -0.55 -0.78; In -1.21 -2.44 -0.64; In -0.21 2.63 -1.08; O 0.20 1.02 2.66; O -2.45 -0.87 -1.20; O 0.62 -0.46 -2.77; O -2.48 1.30 1.00; O -1.79 -1.41 2.06; O -1.93 1.84 -1.93; O 0.85 -1.63 2.80; In -1.52 -0.08 -2.99; Ga 1.77 -0.06 2.88; O 3.03 0.03 1.58; Ga -3.44 0.38 -0.29", "imaginary_wavenumber_cm⁻¹": 150}, "end": {"metals_about_the_emptied_site": "In2Ga2"}, "end_over_the_start_eV": {"r²SCAN": -0.03, "HSE06": -0.14, "DD-PBE0": -0.15, "HISS": -0.34, "HSE06, relaxed": -0.14}, "barrier_eV": {"r²SCAN": 0.32, "HSE06": 0.28, "DD-PBE0": 0.28, "HISS": 0.2, "HSE06, relaxed": 0.27}, "barrier's_range_across_methods": {"eV": 0.12, "percent_of_their_mean": 45}, "repeats": [{"method": "Exact exchange with RPA correlation in our DFT code, on r²SCAN's orbitals, with a screening cutoff of 200 eV and at the same k-point and structures. The program warns of so coarse a mesh, but in one InGaZnO₄ cell a 2×2×2 one moved a level and two barriers by under 0.01 eV (about 1% of a barrier).", "barrier_eV": 0.32}], "zero-point_change_eV": 0.01, "other_saddles_that_slow_it": [{"over_r²SCAN's_highest_eV": {"r²SCAN": -0.02, "HSE06": -0.01, "DD-PBE0": 0.0, "HISS": 0.02}, "imaginary_wavenumber_cm⁻¹": 96, "zero-point_change_eV": 0.0, "prefactor_THz": {"100 °C": 19.0, "250 °C": 21.0, "400 °C": 22.0}}, {"over_r²SCAN's_highest_eV": {"r²SCAN": -0.13, "HSE06": -0.23, "DD-PBE0": -0.24, "HISS": -0.37}, "imaginary_wavenumber_cm⁻¹": 97, "zero-point_change_eV": 0.05, "prefactor_THz": {"100 °C": 0.57, "250 °C": 0.79, "400 °C": 0.9}}], "rates": {"100 °C": {"prefactor_THz": 9.5, "log10_of_the_rate_per_second": {"r²SCAN": 8.5, "HSE06": 9.0, "DD-PBE0": 9.1, "HISS": 10.1, "HSE06, relaxed": 9.2}, "range_in_decades": 1.6}, "250 °C": {"prefactor_THz": 11.0, "log10_of_the_rate_per_second": {"r²SCAN": 9.7, "HSE06": 10.1, "DD-PBE0": 10.2, "HISS": 10.9, "HSE06, relaxed": 10.3}, "range_in_decades": 1.3}, "400 °C": {"prefactor_THz": 12.0, "log10_of_the_rate_per_second": {"r²SCAN": 10.3, "HSE06": 10.7, "DD-PBE0": 10.8, "HISS": 11.4, "HSE06, relaxed": 10.9}, "range_in_decades": 1.1}}, "notes": ["Its rates count the other saddles given too, while the barrier and the prefactor beside them are those of r²SCAN's highest alone. A height over it is from single points at both saddles, as the search left them, with spin tested only at a narrow gap. Relaxed HSE06 takes HSE06's."]}, {"hop": "the vacancy moves", "saddles_on_the_way": 2, "film's_change": {"furthest_move": "O by 3.64 Å", "move_over_0.5_Å": "9 O and 1 In", "bonds_broken": "6 In–O and 1 Ga–O", "bonds_made": "7 In–O and 2 Ga–O"}, "saddle": {"its_unstable_mode_moves_most": "O", "moving_O's_metals": "In at 2.00 Å (4 O), In at 2.16 Å (5 O), In at 2.50 Å (6 O)", "atoms_within_3.5_Å_of_the_moving_O_xyz": "O 0.00 0.00 0.00; In 0.46 1.94 -0.09; In -2.11 -0.48 0.12; In -0.07 -0.52 -2.45; O -0.98 -2.15 0.92; O -0.37 1.66 -2.12; In 0.24 -1.30 2.43; O 2.05 -1.34 1.47; O 1.06 -2.29 -1.45; O -2.10 -0.76 -1.95; In 2.68 -1.37 -0.54; O -1.02 2.98 0.92; Ga -0.23 -3.41 -0.25; O 1.88 1.89 2.18; O -3.23 1.29 -0.29", "imaginary_wavenumber_cm⁻¹": 70}, "end": {"metals_about_the_emptied_site": "In4"}, "end_over_the_start_eV": {"r²SCAN": -0.67, "HSE06": -0.72, "DD-PBE0": -0.72, "HISS": -0.78, "HSE06, relaxed": -0.73}, "barrier_eV": {"r²SCAN": 0.48, "HSE06": 0.47, "DD-PBE0": 0.48, "HISS": 0.49, "HSE06, relaxed": 0.45}, "barrier's_range_across_methods": {"eV": 0.04, "percent_of_their_mean": 8}, "zero-point_change_eV": 0.0, "rates": {"100 °C": {"prefactor_THz": 14.0, "log10_of_the_rate_per_second": {"r²SCAN": 6.6, "HSE06": 6.7, "DD-PBE0": 6.7, "HISS": 6.5, "HSE06, relaxed": 7.1}, "range_in_decades": 0.5}, "250 °C": {"prefactor_THz": 15.0, "log10_of_the_rate_per_second": {"r²SCAN": 8.5, "HSE06": 8.6, "DD-PBE0": 8.6, "HISS": 8.5, "HSE06, relaxed": 8.8}, "range_in_decades": 0.4}, "400 °C": {"prefactor_THz": 16.0, "log10_of_the_rate_per_second": {"r²SCAN": 9.6, "HSE06": 9.6, "DD-PBE0": 9.6, "HISS": 9.5, "HSE06, relaxed": 9.8}, "range_in_decades": 0.3}}}, {"hop": "the vacancy moves", "saddles_on_the_way": 1, "film's_change": {"furthest_move": "O by 1.60 Å", "move_over_0.5_Å": "3 O, 1 Ga and 1 In", "bonds_broken": "1 In–O and 1 Ga–O", "bonds_made": "3 In–O"}, "saddle": {"its_unstable_mode_moves_most": "O", "moving_O's_metals": "In at 2.03 Å (4 O), In at 2.12 Å (5 O)", "atoms_within_3.5_Å_of_the_moving_O_xyz": "O 0.00 0.00 0.00; In -1.91 0.47 -0.50; In 0.77 -0.32 1.94; Ga 0.34 -2.45 -0.95; O 2.54 -0.51 0.87; In 1.02 2.56 -0.52; O -1.55 0.05 -2.49; O 1.57 -1.43 -2.04; O 2.17 1.35 -1.73; In 0.50 0.42 -3.03; O -3.11 -0.76 0.62; O 0.19 1.43 2.95; O -0.95 -1.11 2.96; In 3.20 -0.37 -1.15; O -1.02 -3.28 0.25", "imaginary_wavenumber_cm⁻¹": 189}, "end": {"metals_about_the_emptied_site": "In3Ga"}, "end_over_the_start_eV": {"r²SCAN": -0.17, "HSE06": -0.14, "DD-PBE0": -0.15, "HISS": -0.13, "HSE06, relaxed": -0.15}, "barrier_eV": {"r²SCAN": 0.52, "HSE06": 0.61, "DD-PBE0": 0.61, "HISS": 0.72, "HSE06, relaxed": 0.61}, "barrier's_range_across_methods": {"eV": 0.2, "percent_of_their_mean": 32}, "zero-point_change_eV": -0.03, "rates": {"100 °C": {"prefactor_THz": 13.0, "log10_of_the_rate_per_second": {"r²SCAN": 6.0, "HSE06": 4.8, "DD-PBE0": 4.8, "HISS": 3.4, "HSE06, relaxed": 4.9}, "range_in_decades": 2.7}, "250 °C": {"prefactor_THz": 11.0, "log10_of_the_rate_per_second": {"r²SCAN": 8.0, "HSE06": 7.1, "DD-PBE0": 7.1, "HISS": 6.1, "HSE06, relaxed": 7.2}, "range_in_decades": 1.9}, "400 °C": {"prefactor_THz": 11.0, "log10_of_the_rate_per_second": {"r²SCAN": 9.1, "HSE06": 8.4, "DD-PBE0": 8.4, "HISS": 7.6, "HSE06, relaxed": 8.5}, "range_in_decades": 1.5}}}, {"hop": "the vacancy moves", "saddles_on_the_way": 2, "film's_change": {"furthest_move": "O by 2.13 Å", "move_over_0.5_Å": "5 O and 1 In", "bonds_broken": "2 In–O and 2 Ga–O", "bonds_made": "4 In–O and 2 Ga–O"}, "saddle": {"its_unstable_mode_moves_most": "O", "moving_O's_metals": "Ga at 2.16 Å (5 O), In at 2.21 Å (5 O), In at 2.24 Å (6 O), Ga at 2.28 Å (5 O)", "atoms_within_3.5_Å_of_the_moving_O_xyz": "O 0.00 0.00 0.00; Ga -1.70 1.33 0.11; In 0.61 -2.09 0.34; In 0.94 0.91 -1.81; Ga 1.11 1.43 1.39; O 2.43 0.96 0.15; O -0.48 2.40 -1.03; O -0.69 2.09 1.56; O -2.61 -0.15 0.87; O -0.30 -2.57 -1.50; In -1.93 -1.43 -2.02; In -1.79 -1.08 2.53; O -1.05 -2.74 1.49; O 2.43 -2.19 -0.61", "imaginary_wavenumber_cm⁻¹": 114}, "end": {"metals_about_the_emptied_site": "In2Ga"}, "end_over_the_start_eV": {"r²SCAN": 0.22, "HSE06": 0.27, "DD-PBE0": 0.27, "HISS": 0.32, "HSE06, relaxed": 0.26}, "barrier_eV": {"r²SCAN": 0.88, "HSE06": 0.91, "DD-PBE0": 0.92, "HISS": 1.06, "HSE06, relaxed": 0.9}, "barrier's_range_across_methods": {"eV": 0.18, "percent_of_their_mean": 19}, "zero-point_change_eV": -0.04, "rates": {"100 °C": {"prefactor_THz": 130.0, "log10_of_the_rate_per_second": {"r²SCAN": 2.3, "HSE06": 1.8, "DD-PBE0": 1.7, "HISS": -0.2, "HSE06, relaxed": 1.9}, "range_in_decades": 2.5}, "250 °C": {"prefactor_THz": 120.0, "log10_of_the_rate_per_second": {"r²SCAN": 5.6, "HSE06": 5.3, "DD-PBE0": 5.2, "HISS": 3.8, "HSE06, relaxed": 5.4}, "range_in_decades": 1.8}, "400 °C": {"prefactor_THz": 110.0, "log10_of_the_rate_per_second": {"r²SCAN": 7.5, "HSE06": 7.2, "DD-PBE0": 7.2, "HISS": 6.1, "HSE06, relaxed": 7.3}, "range_in_decades": 1.4}}}]}, {"charge": "0", "start": {"vacant_O_site_in_the_perfect_film": {"its_metals_(and_how_many_O_each_has)": "Ga at 1.84 Å (4 O), In at 2.14 Å (5 O), In at 2.17 Å (5 O)", "Bader_charge_e": -1.31, "electron's_potential_energy_over_the_mean_at_O_eV": 0.02}, "trapped_electrons": {"of_the_highest_filled_level": "Ga with 3 O has 24% (and gains 0.73 e), In with 4 O has 9% (and gains 0.29 e), In with 4 O has 6% (and gains 0.18 e)", "closest_of_those_metals": "Ga–In at 3.24 Å, against 3.36 in the perfect film"}}, "search": "12 relaxations at neighbouring places, 13 NEBs and 15 saddles", "ionising": "It can give electrons to the conduction band. In r²SCAN the lowest such way found has its top 0.28 eV over the start. That is only an upper bound, and has no rate, since the band lies well over its true edge at this k-point.", "hops": "None with a converged saddle and its electrons trapped all the way was found within about 3.5 eV, which doesn't show that there is none."}], "note_on_the_runs": "A run of rough relaxations has up to four, with the time of all and the steps of the longest.", "run_times": ["rough r²SCAN relaxations of a search, in our DFT code, 10 runs (179 atoms): 183 to 539 s each on 8 vCPUs (AMD EPYC).", "rough r²SCAN bands, with their saddles and descents, in our DFT code, 50 runs (179 atoms): 154 to 1,460 s each on 8 vCPUs (AMD EPYC).", "a rough r²SCAN saddle and its descents, in our DFT code, 2 runs (179 atoms): 312 to 374 s each on 4 vCPUs (AMD EPYC 9755).", "r²SCAN saddle search and single point, in our DFT code, 5 runs (179 atoms): 212 to 439 s each on 8 vCPUs (AMD EPYC, Intel Xeon).", "single points in HSE06, DD-PBE0, HISS, with the search for lower states, in our DFT code, 2 runs (179 atoms): 39 s each on one H100.", "HSE06 saddle search and single point, in our DFT code (179 atoms): 32 s on one H100.", "r²SCAN relaxation and single point, in our DFT code, 4 runs (179 atoms): 155 to 218 s each on 8 vCPUs (AMD EPYC).", "HSE06 relaxation and single point, in our DFT code (179 atoms): 22 s on one H100.", "the whole cell's rough r²SCAN force constants, by finite differences, in our DFT code, 4 runs (179 atoms): 169 to 266 s each on one H200.", "the whole cell's rough r²SCAN force constants, by finite differences, in our DFT code, 3 runs (179 atoms): 181 to 215 s each on one H100.", "single points in HSE06, DD-PBE0, HISS, with the search for lower states, in our DFT code, 6 runs (179 atoms): 38 to 48 s each on one H200.", "HSE06 saddle search and single point, in our DFT code, 3 runs (179 atoms): 28 to 34 s each on one H200.", "HSE06 relaxation and single point, in our DFT code, 3 runs (179 atoms): 21 to 34 s each on one H200.", "single point with r²SCAN, then the RPA, in our DFT code (179 atoms): 98 s on one H200.", "single point with r²SCAN, then the RPA, in our DFT code (179 atoms): 344 s on one H100.", "single points in r²SCAN, HSE06, DD-PBE0, HISS, with the search for lower states, in our DFT code, 3 runs (179 atoms): 41 to 42 s each on one H100."]}